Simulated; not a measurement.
{"material": "P-3m1 SrMg₂N₂(0001) on P4₂/nmc ZrO₂(101)", "family": "junctions of semiconductors and insulators", "design": {"substrate": "ZrO2 P4_2/nmc", "film": "SrMg2N2", "fit": 1}, "method": "One abrupt interface between two stoichiometric slabs in vacuum, at 0 K, with the film strained to the substrate. Indices are on the axes of each space group's standard setting. Each crystal was relaxed beforehand in r²SCAN+rVV10 in VASP. The learned potential PET-MAD ranked its faces and endings, and with D3 chose the arrangement, and but for magnetic metals and some other magnets set the film's thinning and inner displacements and each slab's far face, which DFT holds as they are. r²SCAN+rVV10 in our DFT code (PAW, 480 eV, dipole correction) relaxed up to 6 Å on each side of the interface, and the same atoms of each slab alone, for up to three pairs of endings. The values are those of the pair with the highest work of separation less the cost of its two cuts, which is the potential's less what the bare slabs gain in DFT. Band edges are those of the unstrained bulk crystals in HSE06, plus any spin–orbit shift from r²SCAN in VASP, lined up by the atoms' potentials in each slab's middle, and followed to the interface along any field there.", "check_against_measurements": {"summary": "The valence offsets were compared with published measurements on 103 pairs, whatever face was measured, and the conduction offsets on 40, many of them derived from measured gaps. They were 0.91 and 0.93 eV off (root mean square). Half of the valence offsets were within 0.38 eV, but 19 missed by over 1 eV, and the worst by 3.9 eV. Sorted afterwards, those with a face that is said to be made neutral by a partly filled plane, or with a warning of a field, did no better than predicting no change, and those with a gap of over 6 eV were about 1.2 eV off. The work and the dipole are unchecked. About a fifth of the library was added after this comparison: most of its magnets, ordered alloys and semimetals, every crystal of over 24 atoms, and those with Pr, Nd or a noble gas.", "properties": {"valence offset": {"bar": "missed, with a mean error in a change of 0.92 eV, against a bar of 0.35 and 1.76 for predicting no change", "least_change_taken_as_resolved": "0.95 eV"}, "conduction offset": {"bar": "missed, with a mean error in a change of 0.70 eV, against a bar of 0.35 and 1.42 for predicting no change", "least_change_taken_as_resolved": "0.95 eV"}}}, "warnings": ["Nothing tests how far the two crystals would react in time, or whether this interface could be grown. Other faces, endings or oxygen contents can give very different values."], "substrate": {"formula": "ZrO2", "space_group": "P4_2/nmc", "lattice_lengths_A": [3.596, 3.596, 5.201], "face": "(101)", "cells_in_the_ending": 1, "outer_planes_before_relaxing": "O₂, Zr₂ at 0.9 Å, O₂ at 1.6 Å, O₂ at 3.1 Å", "on_the_relaxed_bare_face": "each element's outermost atom lies at a depth of 0.0 Å for O and 0.8 Å for Zr", "hse06_gap_eV": 5.69, "r2scan_rvv10_gap_without_spin_orbit_coupling_eV": 4.58, "spin_orbit_coupling_included": true, "bare_ionisation_energy_eV": 8.27, "bare_electron_affinity_eV": 2.57}, "film": {"formula": "SrMg2N2", "space_group": "P-3m1", "lattice_lengths_A": [3.603, 3.603, 6.334], "face": "(0001)", "cells_in_the_ending": 1, "outer_planes_before_relaxing": "Mg, N at 0.6 Å, Sr at 2.3 Å", "on_the_relaxed_bare_face": "each element's outermost atom lies at a depth of 0.0 Å for Mg, 0.6 Å for N and 2.3 Å for Sr", "note": "The lattice lengths are the unstrained crystal's, and the bare levels the strained film's.", "hse06_gap_eV": 2.95, "r2scan_rvv10_gap_without_spin_orbit_coupling_eV": 2.42, "spin_orbit_coupling_included": true, "bare_ionisation_energy_eV": 3.98, "bare_electron_affinity_eV": 1.04}, "fit": "2 cells of SrMg₂N₂(0001) on 1 of ZrO₂(101), with [11-20] along [010], in 22.7 Å² and 72 atoms; the film is strained by +1.3% and −0.2% in the plane and −0.2% along its normal", "values": {"valence_offset_eV": 1.45, "conduction_offset_eV": -1.3, "work_of_separation_J_per_m2": 1.96, "shortest_distance_across_A": 1.87, "interface_dipole_eV": -2.83, "alignment": "straddling (type I), with the lower conduction edge in SrMg₂N₂ and the higher valence edge in SrMg₂N₂"}, "standard_errors": {}, "definitions": {"valence_offset_eV": "The film's valence edge less the substrate's.", "conduction_offset_eV": "The film's conduction edge less the substrate's.", "work_of_separation_J_per_m2": "The energy to part the interface into two relaxed slabs, with the film still strained.", "shortest_distance_across_A": "The shortest distance between an atom of the substrate and one of the film.", "interface_dipole_eV": "How far joining raises the film's levels against the substrate's, from where a common vacuum level puts them."}, "search": ["the learned potential PET-MAD, with D3's dispersion, relaxed 32 placings, and has a work of separation of 2.03 J/m² for this one", "ZrO₂ ends, before relaxing and in one cell of its face, in O₂, Zr₂ at 0.9 Å, O₂ at 1.6 Å, O₂ at 3.1 Å", "SrMg₂N₂ ends, before relaxing and in one cell of its face, in Mg, N at 0.6 Å, Sr at 2.3 Å"], "other_endings": [], "bonding": "shortest distance across 1.87 Å (Mg–O, the film's atom first); contacts within 1.17 times their covalent radii and 0.7 Å of both atoms' shortest: Mg–O 8.8 per nm² at 1.87–1.94 Å, N–Zr 4.4 per nm² at 2.36 Å", "structure": {"cell_A": [[3.596, 0.0, 0.0], [0.0, 6.323, 0.0], [0.0, 0.0, 51.84]], "symbols": "O O Zr Zr O O O O Zr Zr O O O O Zr Zr O O O O Zr Zr O O O O Zr Zr O O O O Zr Zr O O O O Zr Zr O O Mg N Sr N Mg Mg N Sr N Mg Mg N Sr N Mg Mg N Sr N Mg Mg N Sr N Mg Mg N Sr N Mg", "substrate_atoms": 42, "positions_from_the_learned_potential_A": [[1.78, 5.76, 6.65], [0.0, 2.26, 6.86], [0.02, 4.58, 7.59], [1.79, 1.31, 7.48], [1.8, 3.7, 8.16], [3.59, 0.11, 8.42], [1.79, 1.54, 9.56], [0.0, 4.3, 9.83], [0.0, 0.29, 10.47], [1.8, 3.41, 10.42], [1.8, 5.74, 11.05], [3.59, 2.17, 11.33], [1.8, 3.61, 12.51], [0.0, 0.02, 12.8], [0.0, 2.33, 13.4], [1.8, 5.49, 13.4], [1.8, 1.47, 13.99], [0.0, 4.21, 14.28], [1.8, 5.66, 15.47], [0.0, 2.07, 15.76], [0.0, 4.37, 16.35], [1.8, 1.21, 16.35], [1.8, 3.52, 16.95], [0.0, 6.25, 17.24], [1.8, 1.38, 18.42], [0.0, 4.11, 18.72], [0.0, 0.09, 19.31], [1.8, 3.26, 19.31], [1.8, 5.56, 19.9], [0.0, 1.97, 20.2], [1.79, 3.4, 21.4], [0.0, 6.21, 21.7], [0.0, 2.14, 22.26], [1.8, 5.29, 22.22], [1.8, 1.31, 22.95], [3.59, 4.05, 23.1], [1.79, 5.46, 24.28], [3.6, 1.98, 24.64], [3.59, 4.24, 25.14], [1.8, 1.03, 25.17], [1.8, 3.37, 25.86], [3.59, 6.15, 25.94], [1.8, 1.03, 45.19], [0.0, 6.3, 44.62], [0.01, 2.1, 42.85], [1.8, 1.05, 41.06], [0.0, 6.31, 40.52], [1.8, 1.05, 38.87], [0.0, 6.32, 38.31], [0.0, 2.1, 36.53], [1.8, 1.05, 34.75], [0.0, 6.31, 34.19], [1.8, 1.06, 32.54], [0.0, 0.0, 32.01], [0.0, 2.12, 30.17], [1.8, 1.09, 28.36], [3.59, 6.32, 27.88], [0.0, 4.2, 45.19], [1.8, 3.14, 44.62], [1.81, 5.26, 42.85], [0.0, 4.21, 41.06], [1.8, 3.15, 40.52], [0.0, 4.22, 38.87], [1.8, 3.16, 38.31], [1.8, 5.26, 36.53], [0.0, 4.21, 34.75], [1.8, 3.15, 34.19], [0.0, 4.22, 32.53], [1.8, 3.16, 32.01], [1.8, 5.28, 30.21], [3.6, 4.23, 28.58], [1.8, 3.22, 27.87]], "relaxed_positions_A": [[1.78, 5.76, 6.65], [0.0, 2.26, 6.86], [0.02, 4.58, 7.59], [1.79, 1.31, 7.48], [1.8, 3.7, 8.16], [3.59, 0.11, 8.42], [1.79, 1.54, 9.56], [0.0, 4.3, 9.83], [0.0, 0.29, 10.47], [1.8, 3.41, 10.42], [1.8, 5.74, 11.05], [3.59, 2.17, 11.33], [1.8, 3.61, 12.51], [0.0, 0.02, 12.8], [0.0, 2.33, 13.4], [1.8, 5.49, 13.4], [1.8, 1.47, 13.99], [0.0, 4.21, 14.28], [1.8, 5.66, 15.47], [0.0, 2.07, 15.76], [0.0, 4.37, 16.35], [1.8, 1.21, 16.35], [1.8, 3.52, 16.95], [0.0, 6.25, 17.24], [1.8, 1.38, 18.42], [0.0, 4.11, 18.72], [0.0, 0.09, 19.31], [1.8, 3.26, 19.31], [1.8, 5.56, 19.9], [0.0, 1.97, 20.2], [1.8, 3.44, 21.37], [-0.0, 6.15, 21.68], [-0.0, 2.07, 22.25], [1.8, 5.31, 22.28], [1.8, 1.27, 22.83], [3.6, 3.98, 23.12], [1.8, 5.45, 24.36], [3.6, 1.88, 24.86], [3.6, 4.16, 25.1], [1.8, 0.99, 25.63], [1.8, 3.37, 25.98], [3.6, 5.98, 26.09], [1.8, 0.96, 45.28], [0.0, 6.23, 44.71], [0.01, 2.03, 42.94], [1.8, 0.98, 41.15], [0.0, 6.24, 40.6], [1.8, 0.98, 38.96], [0.0, 6.25, 38.4], [-0.0, 2.03, 36.62], [1.8, 0.98, 34.84], [0.0, 6.24, 34.28], [1.8, 1.0, 32.64], [0.0, -0.06, 32.09], [-0.0, 2.08, 30.24], [1.8, 1.06, 27.99], [3.6, 6.16, 27.95], [0.0, 4.13, 45.28], [1.8, 3.07, 44.71], [1.81, 5.19, 42.94], [0.0, 4.14, 41.15], [1.8, 3.08, 40.6], [0.0, 4.15, 38.96], [1.8, 3.08, 38.4], [1.8, 5.19, 36.62], [0.0, 4.14, 34.84], [1.8, 3.08, 34.28], [0.0, 4.14, 32.63], [1.8, 3.08, 32.05], [1.8, 5.17, 30.37], [3.6, 4.18, 28.82], [1.8, 3.27, 27.91]], "largest_force_eV_per_A": 0.055}, "run_times": ["structure search with the learned potential PET-MAD and D3 (72 atoms): 172 s on 16 vCPUs (AMD EPYC).", "r²SCAN+rVV10 potentials and edges of a bulk crystal in our DFT code, 2 runs (5 to 6 atoms): 4 to 6 s each on 16 vCPUs (AMD EPYC).", "HSE06 band edges of a bulk crystal in our DFT code, 2 runs (5 to 6 atoms): 6 to 9 s each on 16 vCPUs (AMD EPYC, Intel Xeon).", "r²SCAN+rVV10 relaxation of a slab in our DFT code, 3 runs (30 to 72 atoms): 52 to 1,290 s each on 16 vCPUs (Intel Xeon).", "r²SCAN+rVV10 single point of a slab in our DFT code, 3 runs (30 to 72 atoms): 22 to 92 s each on 16 vCPUs (Intel Xeon)."]}